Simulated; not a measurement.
{"formula": "NbMnB2", "space_group": "Pnma", "property": "orbital make-up of the electronic states", "method": {"name": "r²SCAN, with Löwdin's projections of the states", "program": "our DFT code", "known_error": "In our tests on 61 crystals, our DFT code and VASP agreed within 0.05 eV on a centre and 1 point on a share nine times in ten, but another choice of orbitals often changes a share by 10 to 60% of itself, and typically moves a centre by 0.1 eV, or by 0.3 for an early metal's d and 0.7 for a metal's p."}, "notes": ["Our DFT code projects the states on free atoms' orbitals, made orthogonal by Löwdin's method, and our own script averages over energy, so counts and shares are approximate.", "A shell's centre is the mean energy of the middle 80% of its filled states, over all its element's atoms, and its marks are the means around their 10% and 90% points. Its count includes its share of the bonds, so a formally empty shell has one too.", "Energies are from the Fermi level, and states are counted down to −12 eV, or −17 for Nb 4d and B 2p. A shell may have gaps between its marks, so its centre is a mean and needn't be a level. Weight in a distant band can pull a mark far out, and the centre too.", "Densities of states are of both spins, and are converged to about 5%, except beside narrow peaks and in dips. Those at the Fermi level are averaged over about 0.1 eV, so beside a steep edge they take in its tail.", "The rest of the states lies in shells that aren't named, such as most elements' outer s, or in no orbital, as between the atoms. Most metals' empty p shells aren't projected on, so their neighbours' counts and shares take in part of that weight.", "The remaining notes are on the crystal's structure and ground state.", "r²SCAN can give a metal moments that are too large, or that the real one lacks, and can choose the wrong order."], "structure": {"cell": {"a": 6.169, "b": 3.076, "c": 8.318}, "sites": [["Nb", "4c", 0.1351, 0.25, 0.131], ["Mn", "4c", 0.4903, 0.25, 0.8921], ["B", "4c", 0.1634, 0.25, 0.8286], ["B", "4c", 0.2437, 0.25, 0.4214]], "relaxed_in": "r²SCAN", "starting_structure": "a guess, made by putting other elements into another crystal's structure, and relaxing or resizing it with learned potentials"}, "values": {"filled_shells": {"Nb 4d": {"electrons_per_atom": 4.1, "centre_eV": -3.43, "lower_mark_eV": -7.8, "upper_mark_eV": -0.8}, "Mn 3d": {"electrons_per_atom": 5.8, "centre_eV": -2.35, "lower_mark_eV": -5.2, "upper_mark_eV": -0.5}, "B 2p": {"electrons_per_atom": 2.6, "centre_eV": -4.69, "lower_mark_eV": -8.8, "upper_mark_eV": -2.0}}, "states_at_the_fermi_level_per_eV_per_atom": 0.35, "mean_states_per_eV_per_atom_in_ranges_from_the_fermi_level": {"−1.5 to 0 eV": 0.53, "−0.3 to 0 eV": 0.38, "0 to 0.3 eV": 0.45, "0 to 1.5 eV": 0.43}, "shares_at_the_fermi_level_percent": {"Mn 3d": 52, "Nb 4d": 33, "B 2p": 12, "the rest": 4}, "states_at_the_fermi_level_per_eV_per_atom_of_its_element": {"Nb 4d": 0.46, "Mn 3d": 0.73, "B 2p": 0.082}}, "ground_state": {"method": "r²SCAN", "program": "our DFT code", "energy_above_hull_meV_per_atom": 88, "magnetic_order": "antiferromagnetic"}, "notes_on_the_results": {"notes": ["Within 1.5 eV of the Fermi level the density of states, per eV and atom and averaged over about 0.1 eV, is highest (0.66) at −0.85 eV. Within 1.5 eV of the Fermi level it is lowest (0.31) at +0.70 eV."]}, "run_times": {"this_property": ["Our DFT code, r²SCAN single point with density of states (16 atoms, 360 k-points, 1,848-point k-mesh for the density of states, spin-polarised): 1.8 min on 16 vCPUs (AMD EPYC)."]}}